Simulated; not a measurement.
{"series": "Local modes of C_Si–Hf_Si in α-quartz SiO₂, by charge", "what_changes": "the charge", "about": "These values are gathered from the members' own records, and the series may have further members that aren't given here. A pair of members is compared in the methods that have both. The methods disagree on it if two put it in opposite orders, each by more than any stated margin, and it's otherwise too close to tell if one is within that margin. Signs are counted likewise. A percentage is null where the mean size is within the margin. Agreement between methods doesn't show that they're right.", "quantities": [{"quantity": "the harmonic wavenumber of the highest local vibrational mode of the defect's light atoms and their neighbours, in cm⁻¹", "methods_and_checks": ["Plane-wave PAW DFT in VASP, by finite displacements, in cells of 64 to 224 sites. Each method relaxes the defect itself, on one fixed lattice. A mode counts as local only outside the host's phonon bands, so a defect with none may still vibrate faster than one whose mode lies in a gap between them. Another method's value is for the mode that is highest in r²SCAN, though it may not be that method's own highest. It's r²SCAN's value times their ratio, which may be from a smaller cell or fewer k-points. A small v is a vacancy. For modes of heavier atoms, r²SCAN passed a check against 45 measured lines in semiconductors, with none in an oxide. It found no mode for one. Its harmonic values of the rest were 2.0% off on average and 9% at worst, and its changes between defects in one host were 8% off, with the right sign in 269 of the 270 that were over 3%. HSE06 was about 2% off, and PBEsol and RPBE 3 to 4% too low."], "members": [{"member": "0", "note": "In r²SCAN it lies in the gap between the host's phonon bands, from 861 to 1062 cm⁻¹. The light atom with the largest share is C (34%), which is nearest to O at 1.36 Å and O at 1.39 Å. Its form may be metastable in r²SCAN.", "r²SCAN": 1033.0, "HSE06": 1063.0, "PBEsol": 1017.0, "RPBE": 998.0}, {"member": "+1", "note": "In r²SCAN it lies 29% above the host's phonon bands. The light atom with the largest share is C (68%), which is nearest to O at 1.25 Å and O at 1.28 Å.", "r²SCAN": 1587.0, "HSE06": 1633.0, "RPBE": 1539.0}], "agreement": {"margin": 10.0, "all methods": {"on_each_member's_sign": {"agree": 2, "disagree": 0}, "on_each_pair's_order": {"agree": 1, "disagree": 0}}, "HSE06 against r²SCAN": {"on_each_member's_sign": {"agree": 2, "disagree": 0}, "on_each_pair's_order": {"agree": 1, "disagree": 0}, "mean_difference": 38.0, "mean_absolute_difference_as_percent_of_the_mean_size": 2.9, "mean_absolute_difference_in_changes_between_members_as_percent_of_their_mean_size": 2.9}, "RPBE against r²SCAN": {"on_each_member's_sign": {"agree": 2, "disagree": 0}, "on_each_pair's_order": {"agree": 1, "disagree": 0}, "mean_difference": -41.5, "mean_absolute_difference_as_percent_of_the_mean_size": 3.2, "mean_absolute_difference_in_changes_between_members_as_percent_of_their_mean_size": 2.3}}}]}